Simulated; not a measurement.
{"subject": "Diffusion of Zn in place of Al, with one Al vacancy, along the coincidence interface of Al3Sc(111) with O-terminated α-quartz SiO2(0001)", "series": ["Vacancies, alone or with a guest, diffusing along the coincidence interface of Al3Sc(111) with O-terminated α-quartz SiO2(0001), in which the moving element changes", "Diffusion of Zn in place of Al, with one Al vacancy, along interfaces of Al3Sc (L12), in which the liner or cap changes"], "method": "Plane-wave PAW r²SCAN, at a cutoff of 540 eV, with no spin–orbit coupling, zero-point energy, tunnelling or entropy. The periodic cell has 148 sites and one defect, 10.0 Å from its images. Its size is fixed, as are the atoms at its second interface, 15.5 Å away through the Al3Sc and 10.6 Å on the other side. The perfect crystal's cell has 108 sites, and meshes that are about as dense. A learned potential proposed the defect's forms and the hops between them, some of several atoms at once, from 4.5 Å into the Al3Sc, where heights are negative, to 1.0 Å beyond the interface. The guest wasn't tried on the sites of the SiO2 or inside that, where it may lie lower. An optimiser of ours then relaxed on r²SCAN's forces the forms that might be lowest, and the forms and saddles of the lowest routes, aiming at 0.03 eV/Å, on 4 k-points and with a Gaussian smearing of 0.25 eV. Those runs had no spin. It passed by those of the host's hops that the potential, corrected by the case's DFT results, put about 0.3 eV or more under their route's top. For some lesser hop it found only a path that stays under the route's top, and no saddle. Hops in which atoms pass from site to site in a ring round the cell, or that take an antisite about half its width from the rest of the defect, were left out. Each relaxed hop was traced from end to end, in steps that move no atom by more than about 1 Å, so a short one may have no points but its ends and its top. No frequencies were calculated. Each energy is a single point on 27 k-points, with a search for lower electronic states, extrapolated from a smearing of 0.15 eV. There the program solves a few k-points and interpolates to the rest, and the search's trials take a coarser mesh. The other methods are such single points on r²SCAN's deciding structures, on 27 k-points, scaled to their own volume of Al3Sc: PBEsol (510 eV, lengths × 0.9961) and RPBE (510 eV, lengths × 1.0128). Lengths, charges and moments are r²SCAN's. A route is a chain of hops that carries Zn on without end, at least partly along the named direction, and its migration barrier is its highest point over that defect's lowest form. A guest and its vacancy or extra atom travel together, within about half the cell's width, so routes on which they part are left out. Of the host's atoms only Al was sent from site to site, so forms and routes with antisites weren't sought, though any that turned up count. They could raise or lower the barrier. Each migration barrier counts from the lowest state in its own cell, so where the interface binds the mover it can have a higher one than the crystal and still carry more.", "known_errors": "In random cases without a gap, a second search, twice as hard and on another potential, changed the easiest direction's value by 0.03 eV on average (2% of the mean value), and by over 0.1 eV in 4 of 32, and the other direction's by 0.02 eV on average (1% of the mean value), and by over 0.1 eV in 3 of 32. In tests, mostly of metals' grain boundaries, a new search in a cell of about twice the area changed the easiest direction's value by 0.15 eV on average (8% of the mean value), and by over 0.1 eV in 7 of 12, and the other direction's by 0.13 eV on average (6% of the mean value), and by over 0.1 eV in 3 of 11. One ordered boundary or interface at 0 K isn't a real one, which is more disordered and has many routes. ", "lab_check": "This sort missed its lab check, of activation energies along wires' interfaces. Differences between liners or caps were off by 0.39 eV, or 128% of their measured size. Real liners and caps are often amorphous, and ours are crystals.", "clean_interface": {"method": "r²SCAN", "surface_cells_of_wire_and_partner": [3, 4], "angle_between_their_shortest_lattice_vectors_deg": 30.0, "wire_strain_percent": 0, "partner_principal_strains_percent": [1.7, 1.7], "wire_thickness_A": 15.5, "partner_thickness_A": 10.6, "wire_atoms_in_a_full_layer": 12, "wire_atoms_added_at_the_interface": 8, "wires_outer_layers": [{"atoms": 8, "spacing_from_the_partners_first_layer_A": 1.27}], "pairs_across_the_interface": {"Al-O": {"shortest_A": 1.75, "within_2.24_A": {"pairs_per_nm2": 10.4, "mean_A": 1.86}}, "Al-Si": {"shortest_A": 2.98}, "Sc-O": {"shortest_A": 2.05, "within_2.83_A": {"pairs_per_nm2": 6.9, "mean_A": 2.21}}, "Sc-Si": {"shortest_A": 3.06, "within_3.37_A": {"pairs_per_nm2": 2.3, "mean_A": 3.07}}}, "work_of_parting_one_layer_within_the_wire_J_m2": 2.08, "partner": "Every layer of it has distorted, by 0.23 to 0.9 Å.", "found_by": "learned potentials' searches over translations and the number of the wire's formula units, with the lowest forms relaxed in r²SCAN. The orientation and termination were chosen, and the interface was kept sharp."}, "in_the_perfect_crystal": [{"defect": "Zn in place of Al, with one Al vacancy", "searched": {"PET-MAD": {"starts": 30, "forms": 11, "paths": 33}, "r²SCAN": {"forms": 11, "paths": 8, "further_tops_looked_at": 7}}, "forms": [{"form": "A", "Zn": {"neighbours_A": {"Al": [2.86, 2.87, 2.87, 2.87, 2.87, 2.87, 2.88, 2.88], "Sc": [2.9, 2.9, 2.9, 2.91]}, "next_atom_beyond_those_A": 4.08, "Voronoi_volume_A3": 16.9, "from_the_nearest_Al_site_A": 0.0, "Bader_charge_e": -0.78}, "emptiest_Al_site_before_it_was_emptied": {"neighbours_A": {"Sc": [2.89, 2.89, 2.89, 2.89], "Al": [2.89, 2.89, 2.89, 2.89, 2.89, 2.89, 2.89, 2.89]}, "next_atom_beyond_those_A": 4.09, "Voronoi_volume_A3": 17.1}, "nearest_atom_to_that_site_now_A": 2.86, "Zn_to_that_A": 7.64, "over_the_lowest_form_eV": {"r²SCAN": 0.0}}, {"form": "B", "Zn": {"neighbours_A": {"Al": [2.86, 2.87, 2.87, 2.88, 2.88, 2.88, 2.88, 2.88], "Sc": [2.9, 2.9, 2.9, 2.9]}, "next_atom_beyond_those_A": 4.08, "Voronoi_volume_A3": 16.9, "from_the_nearest_Al_site_A": 0.01, "Bader_charge_e": -0.78}, "emptiest_Al_site_before_it_was_emptied": {"neighbours_A": {"Sc": [2.89, 2.89, 2.89, 2.89], "Al": [2.89, 2.89, 2.89, 2.89, 2.89, 2.89, 2.89, 2.89]}, "next_atom_beyond_those_A": 4.09, "Voronoi_volume_A3": 17.1}, "nearest_atom_to_that_site_now_A": 2.86, "Zn_to_that_A": 7.64, "over_the_lowest_form_eV": {"r²SCAN": 0.0}}, {"form": "C", "Zn": {"neighbours_A": {"Al": [2.86, 2.87, 2.87, 2.87, 2.88, 2.88, 2.89, 2.9], "Sc": [2.89, 2.9, 2.9, 2.9]}, "next_atom_beyond_those_A": 4.08, "Voronoi_volume_A3": 16.9, "from_the_nearest_Al_site_A": 0.01, "Bader_charge_e": -0.78}, "emptiest_Al_site_before_it_was_emptied": {"neighbours_A": {"Sc": [2.89, 2.89, 2.89, 2.89], "Al": [2.89, 2.89, 2.89, 2.89, 2.89, 2.89, 2.89, 2.89]}, "next_atom_beyond_those_A": 4.09, "Voronoi_volume_A3": 17.1}, "nearest_atom_to_that_site_now_A": 2.86, "Zn_to_that_A": 6.46, "over_the_lowest_form_eV": {"r²SCAN": 0.02}}, {"form": "D", "Zn": {"neighbours_A": {"Al": [2.84, 2.85, 2.85, 2.85, 2.89, 2.89, 2.89, 2.89], "Sc": [2.89, 2.9, 2.9, 2.9]}, "next_atom_beyond_those_A": 4.03, "Voronoi_volume_A3": 16.8, "from_the_nearest_Al_site_A": 0.04, "Bader_charge_e": -0.78}, "emptiest_Al_site_before_it_was_emptied": {"neighbours_A": {"Sc": [2.89, 2.89, 2.89, 2.89], "Al": [2.89, 2.89, 2.89, 2.89, 2.89, 2.89, 2.89, 2.89]}, "next_atom_beyond_those_A": 4.09, "Voronoi_volume_A3": 17.1}, "nearest_atom_to_that_site_now_A": 2.86, "Zn_to_that_A": 4.12, "over_the_lowest_form_eV": {"r²SCAN": 0.02}}, {"form": "E", "Zn": {"neighbours_A": {"Al": [2.86, 2.87, 2.87, 2.87, 2.87, 2.87, 2.87, 2.89], "Sc": [2.89, 2.9, 2.9, 2.9]}, "next_atom_beyond_those_A": 4.08, "Voronoi_volume_A3": 16.9, "from_the_nearest_Al_site_A": 0.0, "Bader_charge_e": -0.78}, "emptiest_Al_site_before_it_was_emptied": {"neighbours_A": {"Sc": [2.89, 2.89, 2.89, 2.89], "Al": [2.89, 2.89, 2.89, 2.89, 2.89, 2.89, 2.89, 2.89]}, "next_atom_beyond_those_A": 4.09, "Voronoi_volume_A3": 17.1}, "nearest_atom_to_that_site_now_A": 2.86, "Zn_to_that_A": 5.0, "over_the_lowest_form_eV": {"r²SCAN": 0.02}}, {"form": "F", "Zn": {"neighbours_A": {"Al": [2.84, 2.84, 2.85, 2.87, 2.87, 2.87, 2.88], "Sc": [2.89, 2.89, 2.9, 2.9]}, "next_atom_beyond_those_A": 4.07, "Voronoi_volume_A3": 18.1, "from_the_nearest_Al_site_A": 0.0, "Bader_charge_e": -0.79}, "emptiest_Al_site_before_it_was_emptied": {"neighbours_A": {"Sc": [2.89, 2.89, 2.89, 2.89], "Al": [2.89, 2.89, 2.89, 2.89, 2.89, 2.89, 2.89, 2.89]}, "next_atom_beyond_those_A": 4.09, "Voronoi_volume_A3": 17.1}, "nearest_atom_to_that_site_now_A": 2.84, "Zn_to_that_A": 2.89, "over_the_lowest_form_eV": {"r²SCAN": 0.04}}], "main_hops": [{"hop": 1, "between_forms": ["F", "F"], "atoms_that_move_A": [["Zn", 2.88]], "Zn_at_the_top": {"neighbours_A": {"Al": [2.49, 2.49, 2.95, 2.95], "Sc": [2.75, 2.75]}, "next_atom_beyond_those_A": 3.43, "Voronoi_volume_A3": 21.3, "Bader_charge_e": -0.87}, "top_over_its_two_ends_eV": {"r²SCAN": [0.85, 0.85]}, "top_over_the_lowest_form_eV": {"r²SCAN": 0.89}}, {"hop": 2, "between_forms": ["C", "A"], "atoms_that_move_A": [["Al", 2.83]], "Al_at_the_top": {"neighbours_A": {"Al": [2.54, 2.54, 2.94, 2.95], "Sc": [2.78, 2.78]}, "next_atom_beyond_those_A": 3.43, "Voronoi_volume_A3": 21.6, "Bader_charge_e": -0.72}, "top_over_its_two_ends_eV": {"r²SCAN": [1.03, 1.05]}, "top_over_the_lowest_form_eV": {"r²SCAN": 1.05}}, {"hop": 3, "between_forms": ["D", "C"], "atoms_that_move_A": [["Al", 2.83]], "Al_at_the_top": {"neighbours_A": {"Al": [2.54, 2.54, 2.95, 2.95], "Sc": [2.77, 2.77]}, "next_atom_beyond_those_A": 3.44, "Voronoi_volume_A3": 21.6, "Bader_charge_e": -0.73}, "top_over_its_two_ends_eV": {"r²SCAN": [1.04, 1.04]}, "top_over_the_lowest_form_eV": {"r²SCAN": 1.06}}, {"hop": 4, "between_forms": ["D", "F"], "atoms_that_move_A": [["Al", 2.84]], "Al_at_the_top": {"neighbours_A": {"Al": [2.53, 2.53, 2.87], "Sc": [2.8, 2.8], "Zn": [2.93]}, "next_atom_beyond_those_A": 3.49, "Voronoi_volume_A3": 21.6, "Bader_charge_e": -0.71}, "top_over_its_two_ends_eV": {"r²SCAN": [1.06, 1.03]}, "top_over_the_lowest_form_eV": {"r²SCAN": 1.07}}, {"hop": 5, "between_forms": ["E", "one that isn't listed"], "atoms_that_move_A": [["Al", 2.83]], "Al_at_the_top": {"neighbours_A": {"Al": [2.54, 2.54, 2.93, 2.94], "Sc": [2.77, 2.78]}, "next_atom_beyond_those_A": 3.45, "Voronoi_volume_A3": 21.6, "Bader_charge_e": -0.72}, "top_over_the_lowest_form_eV": {"r²SCAN": 1.08}}], "lowest_route_in_any_direction": {"hops_in_a_repeat": 16, "repeat_A": 4.09, "highest_hop": 5, "migration_barrier_eV": {"r²SCAN": 1.08, "PBEsol": 1.03, "RPBE": 0.93}}}], "at_the_interface": [{"defect": "Zn in place of Al, with one Al vacancy", "searched": {"PET-MAD": {"starts": 242, "forms": 284, "paths": 315}, "r²SCAN": {"forms": 25, "paths": 14, "further_tops_looked_at": 13}}, "forms": [{"form": "A", "Zn": {"height_A": -1.14, "neighbours_A": {"O": [2.3], "Al": [2.54, 2.55, 2.7, 2.95], "Sc": [2.59]}, "next_atom_beyond_those_A": 3.07, "Voronoi_volume_A3": 19.0, "from_the_nearest_Al_site_A": 1.98}, "emptiest_Al_site_before_it_was_emptied": {"height_A": -0.8, "neighbours_A": {"O": [1.89]}, "next_atom_beyond_those_A": 2.56, "Voronoi_volume_A3": 19.0}, "nearest_atom_to_that_site_now_A": 2.18, "Zn_to_that_A": 3.13, "host_atoms_well_off_their_sites": 1, "over_the_lowest_form_eV": {"r²SCAN": 0.0}}, {"form": "B", "Zn": {"height_A": -1.05, "neighbours_A": {"O": [2.09]}, "next_atom_beyond_those_A": 2.58, "Voronoi_volume_A3": 17.8, "from_the_nearest_Al_site_A": 0.31}, "emptiest_Al_site_before_it_was_emptied": {"height_A": -0.6, "neighbours_A": {"O": [1.83, 1.89]}, "next_atom_beyond_those_A": 2.59, "Voronoi_volume_A3": 15.4}, "nearest_atom_to_that_site_now_A": 1.92, "Zn_to_that_A": 2.38, "host_atoms_well_off_their_sites": 2, "over_the_lowest_form_eV": {"r²SCAN": 0.73}}, {"form": "C", "Zn": {"height_A": -1.05, "neighbours_A": {"O": [2.28], "Al": [2.51, 2.61, 2.62], "Sc": [2.59, 2.83]}, "next_atom_beyond_those_A": 3.11, "Voronoi_volume_A3": 17.6, "from_the_nearest_Al_site_A": 0.15}, "emptiest_Al_site_before_it_was_emptied": {"height_A": -3.1, "neighbours_A": {"Al": [2.84, 2.86, 2.86, 2.88, 2.88, 2.95, 2.97, 3.01], "Sc": [2.85, 2.86, 2.88, 2.92]}, "next_atom_beyond_those_A": 3.88, "Voronoi_volume_A3": 17.2}, "nearest_atom_to_that_site_now_A": 2.69, "Zn_to_that_A": 2.78, "over_the_lowest_form_eV": {"r²SCAN": 1.99}}, {"form": "D", "Zn": {"height_A": -3.13, "neighbours_A": {"Al": [2.62, 2.74, 2.79, 2.9, 3.07, 3.16], "Sc": [2.86, 2.88, 2.92, 2.98], "O": [3.44]}, "next_atom_beyond_those_A": 3.78, "Voronoi_volume_A3": 19.1, "from_the_nearest_Al_site_A": 0.11}, "emptiest_Al_site_before_it_was_emptied": {"height_A": -3.1, "neighbours_A": {"Al": [2.84, 2.86, 2.86, 2.88, 2.88, 2.95, 2.97, 3.01], "Sc": [2.85, 2.86, 2.88, 2.92]}, "next_atom_beyond_those_A": 3.88, "Voronoi_volume_A3": 17.2}, "nearest_atom_to_that_site_now_A": 2.62, "Zn_to_that_A": 2.81, "over_the_lowest_form_eV": {"r²SCAN": 2.21}}, {"form": "E", "Zn": {"height_A": -3.11, "neighbours_A": {"Al": [2.79, 2.8, 2.9, 2.9, 2.91, 2.98, 3.09], "Sc": [2.83, 2.87, 2.9, 2.91]}, "next_atom_beyond_those_A": 3.93, "Voronoi_volume_A3": 18.8, "from_the_nearest_Al_site_A": 0.16}, "emptiest_Al_site_before_it_was_emptied": {"height_A": -3.05, "neighbours_A": {"Al": [2.73, 2.85, 2.86, 2.91, 2.94, 2.99, 3.05], "Sc": [2.88, 2.88, 2.9, 3.13]}, "next_atom_beyond_those_A": 3.46, "Voronoi_volume_A3": 18.4}, "nearest_atom_to_that_site_now_A": 2.32, "Zn_to_that_A": 2.71, "over_the_lowest_form_eV": {"r²SCAN": 2.3}}], "main_hops": [{"hop": 1, "between_forms": ["D", "one that isn't listed"], "atoms_that_move_A": [["Al", 3.0]], "Al_at_the_top": {"height_A": -1.29, "neighbours_A": {"Al": [2.56, 2.62, 2.72], "Sc": [2.57, 2.79], "O": [2.63]}, "next_atom_beyond_those_A": 3.29, "Voronoi_volume_A3": 19.6}, "top_over_the_lowest_form_eV": {"r²SCAN": 2.5}}, {"hop": 2, "between_forms": ["D", "E"], "atoms_that_move_A": [["Zn", 2.66]], "Zn_at_the_top": {"height_A": -3.16, "neighbours_A": {"Al": [2.65, 2.66, 2.75, 2.97, 3.24], "Sc": [2.79, 2.87, 3.09]}, "next_atom_beyond_those_A": 3.43, "Voronoi_volume_A3": 20.1}, "top_over_its_two_ends_eV": {"r²SCAN": [0.3, 0.21]}, "top_over_the_lowest_form_eV": {"r²SCAN": 2.51}}, {"hop": 3, "between_forms": ["B", "C"], "atoms_that_move_A": [["Al", 2.87], ["O", 0.81]], "Al_at_the_top": {"height_A": -1.6, "neighbours_A": {"O": [2.41, 3.01], "Zn": [2.46], "Al": [2.46, 2.65, 2.94], "Sc": [2.83]}, "next_atom_beyond_those_A": 3.23, "Voronoi_volume_A3": 19.7}, "top_over_its_two_ends_eV": {"r²SCAN": [1.87, 0.61]}, "top_over_the_lowest_form_eV": {"r²SCAN": 2.6}}], "lowest_route_along_[10-1]": {"hops_in_a_repeat": 27, "repeat_A": {"[10-1]": 8.67, "[-12-1]": 5.0}, "highest_hop": 3, "migration_barrier_eV": {"r²SCAN": 2.6, "PBEsol": 2.53, "RPBE": 2.49}}, "lowest_route_along_[-12-1]": {"hops_in_a_repeat": 27, "repeat_A": {"[10-1]": 8.67, "[-12-1]": 5.0}, "highest_hop": 3, "migration_barrier_eV": {"r²SCAN": 2.6, "PBEsol": 2.53, "RPBE": 2.49}}}], "result": {"in the perfect crystal": {"migration_barrier_eV": {"r²SCAN": 1.08, "PBEsol": 1.03, "RPBE": 0.93}}, "along [10-1]": {"migration_barrier_eV": {"r²SCAN": 2.6, "PBEsol": 2.53, "RPBE": 2.49}}, "along [-12-1]": {"migration_barrier_eV": {"r²SCAN": 2.6, "PBEsol": 2.53, "RPBE": 2.49}}, "segregation_energy_eV_negative_if_bound": {"r²SCAN": -2.1, "PBEsol": -1.93, "RPBE": -2.07}, "easiest_top_over_the_lowest_state_in_the_perfect_crystal_eV": {"r²SCAN": 0.5, "PBEsol": 0.61, "RPBE": 0.42}, "easiest_direction_less_the_perfect_crystal_eV": {"r²SCAN": 1.52, "PBEsol": 1.51, "RPBE": 1.56}, "agreement": "The methods agree on the sign. In r²SCAN, PBEsol and RPBE the migration barrier is higher along the interface. They span 0.05 eV, or 3% of the largest.", "with_the_segregation_energy_counted": {"about": "That difference plus the segregation energy is the change in the activation energy of the flux that this defect carries, while it's dilute and in equilibrium with the perfect crystal. A strongly bound one soon fills its sites, and then gains less. Another defect may carry more.", "easiest_direction_less_the_perfect_crystal_eV": {"r²SCAN": -0.58, "PBEsol": -0.42, "RPBE": -0.51}, "agreement": "The methods agree on the sign. In r²SCAN, PBEsol and RPBE that flux has a lower activation energy along the interface. They span 0.16 eV, or 28% of the largest."}, "log10_rates": {"about": "The common logarithm of (kT/h) exp(−E/kT), per second, with that migration barrier as E. The prefactor is assumed, and entropies and correlation are left out, so it may be off by a few powers of ten. It's for a defect that is already there.", "at_100_C": {"easiest direction": {"r²SCAN": -22.2, "PBEsol": -21.3, "RPBE": -20.7, "spread": 1.5}, "perfect crystal": {"r²SCAN": -1.7, "PBEsol": -1.0, "RPBE": 0.3, "spread": 2.0}}, "at_400_C": {"easiest direction": {"r²SCAN": -6.3, "PBEsol": -5.8, "RPBE": -5.5, "spread": 0.8}, "perfect crystal": {"r²SCAN": 5.1, "PBEsol": 5.4, "RPBE": 6.2, "spread": 1.1}}}}, "structures": {"of": "Zn in place of Al, with one Al vacancy, at the interface, relaxed in r²SCAN", "cell_A": [[8.6688, 5.0049, 0.0], [-8.6688, 5.0049, 0.0], [-0.9895, 0.6145, 26.0755]], "interface_at_z_A": 13.04, "symbols": "Sc Sc Sc Si Si Si Si O O O O O O O O Al Al Al Al Al Al Al Al Al Sc Sc Sc Sc Sc Sc Sc Sc Sc Sc Sc Sc Sc Sc Sc O O O O O O O O Si Si Si Si O O O O O O O O Si Si Si Si O O O O O O O O Si Si Si Si O O O O O O O O Si Si Si Si O O O O O O O O Sc Sc Al Al Al Al Al Al Al Al Al Al Al Al Al Al Al Al Al Al Al Al Al Al Al Al Al Al Al Al Al Al Al Al Al Al Al Al Al Al Al Al Al Al Al Al Al Al Al Al Al Zn", "lowest_form_A": [[6.62, 5.9, 24.07], [3.77, 0.8, 24.43], [0.77, 5.94, 24.16], [2.35, 1.06, 21.57], [6.81, -1.49, 21.54], [7.24, 3.11, 21.75], [2.38, 6.01, 21.69], [2.1, 2.58, 21.96], [6.52, -0.01, 22.06], [7.32, 4.43, 22.68], [1.9, 7.37, 22.42], [2.56, 5.07, 23.05], [7.75, 2.05, 22.97], [7.21, -2.46, 22.8], [2.21, 0.18, 22.99], [-0.45, 3.31, 24.2], [0.95, 0.93, 24.43], [4.86, -1.76, 24.42], [5.02, 3.24, 24.4], [6.53, 0.67, 23.71], [2.22, 3.28, 23.62], [2.31, 8.43, 23.85], [3.84, 5.72, 24.38], [-0.73, 8.46, 24.28], [1.81, 8.49, 0.44], [7.59, -1.4, 0.4], [4.67, 3.51, 0.65], [4.69, 6.86, 2.92], [1.81, 1.89, 2.89], [7.59, 1.9, 2.89], [7.58, 5.23, 5.27], [4.7, 0.19, 5.26], [1.81, 5.23, 5.26], [1.81, 8.52, 7.59], [7.57, -1.44, 7.65], [4.69, 3.53, 7.65], [4.69, 6.93, 10.11], [1.82, 1.9, 9.88], [7.56, 1.89, 9.89], [3.5, 3.07, 13.67], [-0.66, 5.48, 13.87], [0.14, 0.04, 13.32], [4.05, -2.17, 13.31], [0.77, 3.3, 13.36], [5.46, 1.26, 13.4], [6.13, 6.29, 13.73], [1.41, 7.86, 14.1], [0.2, 4.32, 14.5], [4.47, 2.07, 14.42], [4.81, 6.88, 14.42], [0.51, 9.06, 14.63], [3.62, 0.81, 15.04], [7.83, -1.8, 15.19], [7.78, 3.53, 15.2], [3.74, 5.8, 14.98], [1.32, 4.83, 15.52], [5.3, 2.78, 15.6], [5.27, -2.19, 15.68], [1.19, 0.05, 15.72], [2.62, 0.55, 16.29], [6.68, -1.8, 16.36], [6.64, 3.3, 16.31], [2.65, 5.5, 16.14], [2.46, 1.91, 17.15], [6.55, -0.33, 16.98], [6.3, 4.7, 17.04], [2.28, 6.89, 16.89], [3.23, 4.45, 17.23], [7.15, 2.22, 17.39], [7.13, -2.87, 17.49], [3.22, -0.62, 17.22], [2.85, 3.15, 18.12], [6.99, 0.77, 18.09], [6.95, 5.67, 18.14], [2.81, 8.0, 17.93], [4.1, 2.77, 19.08], [-0.24, 5.36, 18.68], [-0.3, 10.05, 18.58], [4.14, 7.44, 18.65], [1.56, 3.48, 19.03], [5.87, 0.84, 19.24], [5.98, 5.75, 19.44], [1.66, 8.3, 19.02], [0.47, 4.4, 19.77], [4.9, 1.8, 20.11], [4.83, 6.78, 19.94], [0.56, 9.26, 19.69], [3.84, 0.9, 20.93], [-0.64, 3.46, 20.46], [-0.39, 8.26, 20.54], [3.72, 6.0, 20.82], [1.16, 5.38, 20.86], [5.8, 2.72, 21.12], [5.48, -2.09, 20.85], [1.27, 0.39, 20.58], [4.38, -0.26, 12.47], [7.84, -3.15, 13.03], [3.25, 1.01, 0.59], [4.7, -1.46, 0.64], [0.34, 1.07, 0.52], [0.36, 6.05, 0.5], [1.84, 3.6, 0.5], [6.13, 1.07, 0.62], [6.18, 6.03, 0.58], [7.55, 3.57, 0.48], [3.32, 6.04, 0.43], [6.16, -0.65, 2.91], [7.6, -3.11, 2.88], [3.24, -0.64, 2.9], [3.23, 4.39, 2.91], [4.7, 1.86, 2.94], [0.35, 4.38, 2.87], [0.36, 9.4, 2.88], [1.8, 6.88, 2.87], [6.14, 4.39, 2.94], [0.35, 2.73, 5.26], [1.8, 0.21, 5.24], [6.15, -2.29, 5.27], [6.14, 2.71, 5.27], [7.59, 0.21, 5.26], [3.25, 2.72, 5.27], [3.26, 7.7, 5.28], [4.7, 5.21, 5.29], [0.37, 7.72, 5.24], [3.26, 1.03, 7.6], [4.7, -1.48, 7.64], [0.33, 1.06, 7.6], [0.36, 6.04, 7.6], [1.8, 3.59, 7.64], [6.1, 1.02, 7.62], [6.13, 6.05, 7.7], [7.57, 3.56, 7.6], [3.25, 6.03, 7.7], [6.23, -0.63, 10.26], [7.59, -3.11, 10.07], [3.24, -0.64, 9.9], [3.26, 4.38, 10.19], [4.69, 1.83, 10.02], [0.39, 4.42, 10.03], [0.38, 9.42, 9.83], [1.79, 6.82, 10.14], [6.1, 4.42, 10.11], [2.35, 7.78, 12.59], [7.08, 1.17, 12.58], [2.28, 2.91, 12.42], [1.59, 0.24, 12.03], [7.9, 3.49, 11.9]], "top_of_the_easiest_route_A": [[6.62, 5.9, 24.07], [3.77, 0.8, 24.43], [0.77, 5.94, 24.16], [2.35, 1.06, 21.57], [6.81, -1.49, 21.54], [7.24, 3.11, 21.75], [2.38, 6.01, 21.69], [2.1, 2.58, 21.96], [6.52, -0.01, 22.06], [7.32, 4.43, 22.68], [1.9, 7.37, 22.42], [2.56, 5.07, 23.05], [7.75, 2.05, 22.97], [7.21, -2.46, 22.8], [2.21, 0.18, 22.99], [-0.45, 3.31, 24.2], [0.95, 0.93, 24.43], [4.86, -1.76, 24.42], [5.02, 3.24, 24.4], [6.53, 0.67, 23.71], [2.22, 3.28, 23.62], [2.31, 8.43, 23.85], [3.84, 5.72, 24.38], [-0.73, 8.46, 24.28], [1.82, 8.49, 0.45], [7.6, -1.41, 0.4], [4.68, 3.5, 0.65], [4.71, 6.85, 2.92], [1.83, 1.88, 2.89], [7.61, 1.89, 2.88], [7.61, 5.22, 5.25], [4.73, 0.18, 5.28], [1.83, 5.21, 5.26], [1.83, 8.53, 7.65], [7.61, -1.48, 7.62], [4.69, 3.53, 7.64], [4.65, 6.93, 10.08], [1.9, 1.85, 9.9], [7.65, 1.84, 9.94], [3.19, 3.16, 13.88], [-0.47, 5.76, 13.91], [-0.11, 0.5, 13.54], [4.16, -1.7, 13.65], [0.6, 3.46, 13.29], [5.19, 1.49, 13.33], [5.69, 6.21, 13.53], [0.95, 8.11, 13.52], [0.11, 4.42, 14.51], [4.26, 2.16, 14.5], [4.59, 7.02, 14.47], [0.29, 9.24, 14.49], [3.55, 0.83, 15.11], [7.6, -1.65, 15.05], [7.65, 3.58, 15.14], [3.46, 5.93, 14.9], [1.18, 4.72, 15.66], [5.18, 2.84, 15.62], [5.3, -2.52, 15.86], [1.2, -0.15, 15.68], [2.55, 0.47, 16.32], [6.66, -1.87, 16.4], [6.56, 3.3, 16.29], [2.54, 5.45, 16.16], [2.36, 1.8, 17.22], [6.48, -0.41, 17.05], [6.29, 4.68, 17.08], [2.19, 6.81, 16.98], [3.22, 4.36, 17.16], [7.09, 2.15, 17.3], [7.31, -2.91, 17.46], [3.2, -0.7, 17.21], [2.8, 3.1, 18.1], [6.95, 0.75, 18.07], [7.01, 5.65, 18.15], [2.8, 7.94, 17.96], [4.07, 2.76, 19.06], [-0.27, 5.37, 18.68], [-0.25, 9.99, 18.56], [4.15, 7.38, 18.64], [1.54, 3.51, 19.0], [5.85, 0.85, 19.24], [6.05, 5.79, 19.45], [1.71, 8.27, 19.1], [0.45, 4.42, 19.76], [4.89, 1.82, 20.11], [4.86, 6.77, 19.95], [0.59, 9.24, 19.71], [3.84, 0.9, 20.94], [-0.65, 3.47, 20.46], [-0.38, 8.25, 20.55], [3.74, 5.99, 20.83], [1.16, 5.39, 20.85], [5.8, 2.74, 21.11], [5.47, -2.08, 20.85], [1.26, 0.4, 20.59], [4.4, -0.21, 12.41], [7.61, -2.9, 12.96], [3.26, 1.01, 0.59], [4.71, -1.46, 0.64], [0.35, 1.07, 0.52], [0.37, 6.04, 0.5], [1.84, 3.59, 0.5], [6.14, 1.07, 0.62], [6.19, 6.02, 0.58], [7.56, 3.57, 0.48], [3.32, 6.03, 0.43], [6.17, -0.66, 2.91], [7.61, -3.12, 2.87], [3.26, -0.64, 2.91], [3.24, 4.38, 2.9], [4.72, 1.85, 2.95], [0.37, 4.37, 2.86], [0.38, 9.39, 2.87], [1.83, 6.87, 2.88], [6.17, 4.38, 2.93], [0.38, 2.71, 5.26], [1.83, 0.19, 5.25], [6.16, -2.31, 5.28], [6.17, 2.7, 5.27], [7.62, 0.19, 5.24], [3.26, 2.7, 5.28], [3.27, 7.7, 5.28], [4.72, 5.2, 5.28], [0.39, 7.72, 5.25], [3.29, 1.01, 7.6], [4.73, -1.46, 7.7], [0.39, 1.02, 7.62], [0.37, 6.03, 7.59], [1.82, 3.57, 7.64], [6.18, 1.03, 7.62], [6.15, 6.04, 7.66], [7.61, 3.53, 7.58], [3.31, 6.07, 7.64], [6.28, -0.71, 10.2], [7.61, -3.18, 10.04], [2.13, -1.59, 11.44], [3.31, 4.33, 10.23], [4.74, 1.74, 9.92], [0.36, 4.29, 10.09], [0.22, 9.43, 9.9], [1.79, 6.51, 9.91], [6.22, 4.39, 9.91], [-0.09, 6.9, 12.64], [6.06, 2.55, 12.12], [2.16, 3.04, 12.45], [-3.52, -0.05, 12.29], [1.32, 10.66, 12.06]]}, "run_times": ["search for forms and paths on the learned potential PET-MAD (147 atoms): 7,536 s on 16 vCPUs (AMD EPYC).", "r²SCAN relaxations of forms, paths and saddles in the DFT code, 13 runs (147 atoms): 10 to 188 s each on one H100.", "force constants on the learned potential PET-MAD, from which DFT's optimiser starts, 8 runs (147 atoms): 38 to 406 s each on 8 vCPUs (AMD EPYC, Intel Xeon).", "search for forms and paths on the learned potential PET-MAD, 14 runs (107 to 147 atoms): 4 to 1,061 s each on 8 vCPUs (AMD EPYC, Intel Xeon).", "r²SCAN single point, with a search for lower electronic states, in the DFT code, 8 runs (147 atoms): 34 to 45 s each on one H100.", "PBEsol stresses of the perfect crystal, for its lattice, in the DFT code (4 atoms): 5 s on 16 vCPUs (AMD EPYC).", "PBEsol single point, with a search for lower electronic states, in the DFT code, 2 runs (147 atoms): 19 to 22 s each on one H100.", "RPBE stresses of the perfect crystal, for its lattice, in the DFT code (4 atoms): 5 s on 16 vCPUs (AMD EPYC).", "RPBE single point, with a search for lower electronic states, in the DFT code, 2 runs (147 atoms): 21 to 22 s each on one H100.", "r²SCAN single point, with a search for lower electronic states, in the DFT code (148 atoms): 692 s on 16 vCPUs (AMD EPYC).", "PBEsol single point, with a search for lower electronic states, in the DFT code (148 atoms): 256 s on 16 vCPUs (AMD EPYC).", "RPBE single point, with a search for lower electronic states, in the DFT code (148 atoms): 283 s on 16 vCPUs (AMD EPYC).", "r²SCAN relaxations of forms, paths and saddles in the DFT code, 20 runs (107 atoms): 129 to 455 s each on 8 vCPUs (AMD EPYC 9755).", "r²SCAN single point, with a search for lower electronic states, in the DFT code, 12 runs (107 to 108 atoms): 380 to 512 s each on 8 vCPUs (AMD EPYC, AMD EPYC 9755).", "PBEsol single point, with a search for lower electronic states, in the DFT code, 5 runs (107 to 108 atoms): 148 to 213 s each on 8 vCPUs (AMD EPYC, AMD EPYC 9755).", "RPBE single point, with a search for lower electronic states, in the DFT code, 5 runs (107 to 108 atoms): 132 to 194 s each on 8 vCPUs (AMD EPYC, AMD EPYC 9755)."]}